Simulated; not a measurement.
{"formula": "SrY2Si2S8", "space_group": "Cc", "property": "orbital make-up of the electronic states", "method": {"name": "r²SCAN, with Löwdin's projections of the states", "program": "our DFT code", "known_error": "In our tests on 61 crystals, our DFT code and VASP agreed within 0.05 eV on a centre and 1 point on a share nine times in ten, but another choice of orbitals often changes a share by 10 to 60% of itself, and typically moves a centre by 0.1 eV, or by 0.3 for an early metal's d and 0.7 for a metal's p."}, "notes": ["Our DFT code projects the states on free atoms' orbitals, made orthogonal by Löwdin's method, and our own script averages over energy, so counts and shares are approximate.", "A shell's centre is the mean energy of the middle 80% of its filled states, over all its element's atoms, and its marks are the means around their 10% and 90% points. Its count includes its share of the bonds, so a formally empty shell has one too.", "Energies are from the valence-band top, and states are counted down to −17 eV. A shell may have gaps between its marks, so its centre is a mean and needn't be a level. Weight in a distant band can pull a mark far out, and the centre too.", "The shares of the highest filled and the lowest empty state are means over any states that are degenerate with them. Those within 0.3 eV can differ, since a flatter band nearby can outweigh that state.", "The rest of the states lies in shells that aren't named, such as most elements' outer s, or in no orbital, as between the atoms. Most metals' empty p shells aren't projected on, so their neighbours' counts and shares take in part of that weight.", "The empty d shell of Sr is projected on for the shares, and not for the counts.", "The d shells of Sr and Y are wide enough to take in part of the neighbours' states, so their weight in the filled states can be too high.", "The remaining notes are on the crystal's structure and ground state.", "The gap in r²SCAN is typically 20 to 30% too narrow, by our tests."], "values": {"filled_shells": {"Y 4d": {"electrons_per_atom": 1.6, "centre_eV": null, "lower_mark_eV": null, "upper_mark_eV": -0.7}, "Si 3p": {"electrons_per_atom": 2.2, "centre_eV": null, "lower_mark_eV": null, "upper_mark_eV": -2.8}, "S 3p": {"electrons_per_atom": 4.8, "centre_eV": -2.11, "lower_mark_eV": -4.6, "upper_mark_eV": -0.5}}, "shares_within_0.3_eV_of_the_valence_band_top_percent": {"S 3p": 91, "Y 4d": 3, "Sr 4d": 2, "Si 3p": 1, "the rest": 3}, "shares_within_0.3_eV_of_the_conduction_band_bottom_percent": {"Y 4d": 69, "S 3p": 8, "Sr 4d": 4, "Si 3p": 2, "the rest": 18}, "shares_of_the_highest_filled_state_percent": {"S 3p": 91, "Y 4d": 4, "Sr 4d": 2, "Si 3p": 1, "the rest": 2}, "shares_of_the_lowest_empty_state_percent": {"Y 4d": 66, "S 3p": 7, "Sr 4d": 5, "Si 3p": 3, "the rest": 19}}, "structure": {"cell": {"a": 15.244, "b": 9.079, "c": 10.101, "beta": 120.72}, "sites": [["Sr", "4a", 0, 0.0708, 0], ["Y", "4a", 0.1712, 0.4282, 0.4868], ["Y", "4a", 0.3264, 0.0986, 0.9985], ["Si", "4a", 0.0877, 0.2689, 0.7254], ["Si", "4a", 0.2572, 0.2358, 0.2692], ["S", "4a", 0.0019, 0.2708, 0.4801], ["S", "4a", 0.0067, 0.4047, 0.7957], ["S", "4a", 0.1062, 0.0594, 0.8255], ["S", "4a", 0.1115, 0.3221, 0.1937], ["S", "4a", 0.2369, 0.3472, 0.7951], ["S", "4a", 0.2665, 0.0166, 0.2068], ["S", "4a", 0.3235, 0.3634, 0.1637], ["S", "4a", 0.3341, 0.2437, 0.5143]], "relaxed_in": "r²SCAN", "starting_structure": "a guess, made by putting other elements into another crystal's structure, and relaxing or resizing it with learned potentials"}, "ground_state": {"method": "r²SCAN", "program": "our DFT code", "energy_above_hull_meV_per_atom": 0, "magnetic_order": "none"}, "notes_on_the_results": {"notes": ["Part of Y 4d lies far down, among the s bands, which pull its lower mark down to −11.6 eV, and can pull its centre too, which comes out at −3.21 eV, so neither is given as a value.", "Part of Si 3p lies far down, among the s bands, which pull its lower mark down to −12.3 eV, and can pull its centre too, which comes out at −6.75 eV, so neither is given as a value."]}, "run_times": {"this_property": ["Our DFT code, r²SCAN single point with density of states, 2 runs (26 atoms, 48 k-points, 448-point k-mesh for the density of states): 2.4 to 2.5 min each on 16 vCPUs (AMD EPYC).", "Of these, the runs added for the analysis of the shells (methods run: r²SCAN) used 41 vCPU-minutes.", "Of these, the runs added for the analysis of the band edges (methods run: r²SCAN) used 39 vCPU-minutes.", "A calculation may also rest on runs that weren't added for it."]}}